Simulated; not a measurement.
{"formula": "Y2SiO4S", "space_group": "Pbcm", "property": "infrared spectrum", "method": {"name": "r²SCAN, from the harmonic vibrations at Γ and the Born charges", "program": "dft", "known_error": "In our tests of r²SCAN on 200 measured infrared and Raman lines of 41 crystals, half of the frequencies were within 1.6% and nine in ten within 7%, soft ones worst, but no intensity was compared with a measurement."}, "notes": ["By symmetry, the optical modes are 12Ag + 14B1g + 12B2g + 10B3g, seen in Raman spectra alone; 11B1u + 13B2u + 11B3u, seen in infrared spectra alone; and 10Au, seen in neither.", "Only a few kinds of bond are examined in naming a mode's motion, so it may also stretch others.", "The lines are at their harmonic, transverse frequencies. Stability away from Γ wasn't calculated. Intensities are areas, averaged over directions and for a mole of the formula as it's written. A relative one has the largest as 100, and is null where symmetry forbids the line. Brackets give the direction of the field that is absorbed. Only the main shares of the kinetic energy are given.", "The remaining notes are on the crystal's structure and ground state.", "The gap in r²SCAN is typically 20 to 30% too narrow, by our tests."], "caution": "Some of these results are doubtful; see the notes after them.", "values": {"infrared_active_lines": 35, "strongest_line_cm-1": 957, "its_intensity_km_per_mol": 922, "total_intensity_km_per_mol": 6328, "highest_polar_longitudinal_frequency_cm-1": 1017, "lines": [{"frequency_cm-1": 79, "symmetry": "B1u (∥ c)", "relative_intensity": 3, "raman_active": false, "kinetic_energy": "Y 73%, O 17%"}, {"frequency_cm-1": 81, "symmetry": "Ag", "relative_intensity": null, "raman_active": true, "kinetic_energy": "S 89%"}, {"frequency_cm-1": 81, "symmetry": "B2u (∥ b)", "relative_intensity": 7, "raman_active": false, "kinetic_energy": "S 78%, Y 20%"}, {"frequency_cm-1": 97, "symmetry": "B1g", "relative_intensity": null, "raman_active": true, "kinetic_energy": "Y 92%"}, {"frequency_cm-1": 97, "symmetry": "B2g", "relative_intensity": null, "raman_active": true, "kinetic_energy": "Y 86%"}, {"frequency_cm-1": 107, "symmetry": "Au", "relative_intensity": null, "raman_active": false, "kinetic_energy": "Y 59%, O 25%, Si 16%"}, {"frequency_cm-1": 110, "symmetry": "B1g", "relative_intensity": null, "raman_active": true, "kinetic_energy": "Y 97%"}, {"frequency_cm-1": 117, "symmetry": "Ag", "relative_intensity": null, "raman_active": true, "kinetic_energy": "Y 87%"}, {"frequency_cm-1": 126, "symmetry": "B2u (∥ b)", "relative_intensity": 2, "raman_active": false, "kinetic_energy": "Y 83%"}, {"frequency_cm-1": 132, "symmetry": "B3u (∥ a)", "relative_intensity": 9, "raman_active": false, "kinetic_energy": "Y 82%"}, {"frequency_cm-1": 144, "symmetry": "B2g", "relative_intensity": null, "raman_active": true, "kinetic_energy": "Y 79%, O 15%"}, {"frequency_cm-1": 147, "symmetry": "B2u (∥ b)", "relative_intensity": 0, "raman_active": false, "kinetic_energy": "Y 99%"}, {"frequency_cm-1": 154, "symmetry": "B3g", "relative_intensity": null, "raman_active": true, "kinetic_energy": "Y 72%, O 17%"}, {"frequency_cm-1": 154, "symmetry": "B1u (∥ c)", "relative_intensity": 6, "raman_active": false, "kinetic_energy": "Y 77%"}, {"frequency_cm-1": 157, "symmetry": "Ag", "relative_intensity": null, "raman_active": true, "kinetic_energy": "Y 94%"}, {"frequency_cm-1": 175, "symmetry": "Ag", "relative_intensity": null, "raman_active": true, "kinetic_energy": "Y 74%"}, {"frequency_cm-1": 177, "symmetry": "B1g", "relative_intensity": null, "raman_active": true, "kinetic_energy": "S 49%, Y 40%"}, {"frequency_cm-1": 177, "symmetry": "Au", "relative_intensity": null, "raman_active": false, "kinetic_energy": "Y 94%"}, {"frequency_cm-1": 177, "symmetry": "B2u (∥ b)", "relative_intensity": 0, "raman_active": false, "kinetic_energy": "Y 76%, O 16%"}, {"frequency_cm-1": 180, "symmetry": "B2g", "relative_intensity": null, "raman_active": true, "kinetic_energy": "S 30%, O 28%, Y 27%"}, {"frequency_cm-1": 182, "symmetry": "B1g", "relative_intensity": null, "raman_active": true, "kinetic_energy": "Y 51%, S 40%"}, {"frequency_cm-1": 192, "symmetry": "B1u (∥ c)", "relative_intensity": 66, "raman_active": false, "kinetic_energy": "S 52%, Y 25%, O 23%"}, {"frequency_cm-1": 198, "symmetry": "B3g", "relative_intensity": null, "raman_active": true, "kinetic_energy": "Y 73%, S 25%"}, {"frequency_cm-1": 198, "symmetry": "B3u (∥ a)", "relative_intensity": 10, "raman_active": false, "kinetic_energy": "S 75%, Y 16%"}, {"frequency_cm-1": 206, "symmetry": "B2g", "relative_intensity": null, "raman_active": true, "kinetic_energy": "Y 56%, O 19%, S 16%"}, {"frequency_cm-1": 217, "symmetry": "B1g", "relative_intensity": null, "raman_active": true, "kinetic_energy": "Y 55%, O 33%"}, {"frequency_cm-1": 221, "symmetry": "B2g", "relative_intensity": null, "raman_active": true, "kinetic_energy": "O 66%, Y 26%", "motion": "stretches Y–O"}, {"frequency_cm-1": 222, "symmetry": "Au", "relative_intensity": null, "raman_active": false, "kinetic_energy": "S 67%, O 29%"}, {"frequency_cm-1": 224, "symmetry": "B3u (∥ a)", "relative_intensity": 2, "raman_active": false, "kinetic_energy": "Y 95%"}, {"frequency_cm-1": 224, "symmetry": "B1u (∥ c)", "relative_intensity": 14, "raman_active": false, "kinetic_energy": "O 55%, Y 26%, Si 19%", "motion": "stretches Y–O"}, {"frequency_cm-1": 231, "symmetry": "B1g", "relative_intensity": null, "raman_active": true, "kinetic_energy": "O 50%, Y 22%"}, {"frequency_cm-1": 240, "symmetry": "B3u (∥ a)", "relative_intensity": 0, "raman_active": false, "kinetic_energy": "O 89%", "motion": "turns SiO₄ groups"}, {"frequency_cm-1": 241, "symmetry": "B2u (∥ b)", "relative_intensity": 74, "raman_active": false, "kinetic_energy": "O 34%, Y 29%, S 27%"}, {"frequency_cm-1": 245, "symmetry": "B1g", "relative_intensity": null, "raman_active": true, "kinetic_energy": "O 64%, Y 17%, Si 16%", "motion": "shifts SiO₄ groups"}, {"frequency_cm-1": 247, "symmetry": "B2g", "relative_intensity": null, "raman_active": true, "kinetic_energy": "O 66%", "motion": "stretches Y–O"}, {"frequency_cm-1": 250, "symmetry": "Ag", "relative_intensity": null, "raman_active": true, "kinetic_energy": "S 44%, O 28%, Y 25%"}, {"frequency_cm-1": 253, "symmetry": "Au", "relative_intensity": null, "raman_active": false, "kinetic_energy": "O 73%, S 26%", "motion": "turns SiO₄ groups"}, {"frequency_cm-1": 259, "symmetry": "B3g", "relative_intensity": null, "raman_active": true, "kinetic_energy": "O 69%, Y 23%", "motion": "stretches Y–O"}, {"frequency_cm-1": 265, "symmetry": "B2u (∥ b)", "relative_intensity": 1, "raman_active": false, "kinetic_energy": "S 52%, O 21%, Si 15%"}, {"frequency_cm-1": 268, "symmetry": "B2g", "relative_intensity": null, "raman_active": true, "kinetic_energy": "O 66%, S 27%", "motion": "turns SiO₄ groups"}, {"frequency_cm-1": 270, "symmetry": "B1u (∥ c)", "relative_intensity": 14, "raman_active": false, "kinetic_energy": "O 54%, Y 32%", "motion": "stretches Y–O"}, {"frequency_cm-1": 280, "symmetry": "B3g", "relative_intensity": null, "raman_active": true, "kinetic_energy": "S 63%, Y 21%"}, {"frequency_cm-1": 282, "symmetry": "B3u (∥ a)", "relative_intensity": 94, "raman_active": false, "kinetic_energy": "O 39%, Y 36%, S 20%", "motion": "stretches Y–O"}, {"frequency_cm-1": 283, "symmetry": "Au", "relative_intensity": null, "raman_active": false, "kinetic_energy": "O 51%, Y 38%", "motion": "stretches Y–O"}, {"frequency_cm-1": 284, "symmetry": "Ag", "relative_intensity": null, "raman_active": true, "kinetic_energy": "S 46%, O 43%"}, {"frequency_cm-1": 290, "symmetry": "B1g", "relative_intensity": null, "raman_active": true, "kinetic_energy": "O 76%", "motion": "turns SiO₄ groups"}, {"frequency_cm-1": 290, "symmetry": "B2u (∥ b)", "relative_intensity": 0, "raman_active": false, "kinetic_energy": "O 52%, Si 22%"}, {"frequency_cm-1": 296, "symmetry": "B1u (∥ c)", "relative_intensity": 0, "raman_active": false, "kinetic_energy": "O 61%, S 27%"}, {"frequency_cm-1": 310, "symmetry": "B2u (∥ b)", "relative_intensity": 12, "raman_active": false, "kinetic_energy": "O 83%", "motion": "turns SiO₄ groups"}, {"frequency_cm-1": 315, "symmetry": "B3g", "relative_intensity": null, "raman_active": true, "kinetic_energy": "O 84%", "motion": "stretches Y–O"}, {"frequency_cm-1": 320, "symmetry": "B3u (∥ a)", "relative_intensity": 0, "raman_active": false, "kinetic_energy": "S 62%, O 27%"}, {"frequency_cm-1": 322, "symmetry": "Ag", "relative_intensity": null, "raman_active": true, "kinetic_energy": "O 83%", "motion": "stretches Y–O"}, {"frequency_cm-1": 322, "symmetry": "B1g", "relative_intensity": null, "raman_active": true, "kinetic_energy": "S 63%, O 24%"}, {"frequency_cm-1": 333, "symmetry": "B2g", "relative_intensity": null, "raman_active": true, "kinetic_energy": "O 65%, Si 22%", "motion": "shifts SiO₄ groups"}, {"frequency_cm-1": 350, "symmetry": "B1g", "relative_intensity": null, "raman_active": true, "kinetic_energy": "O 62%, Si 26%", "motion": "shifts SiO₄ groups"}, {"frequency_cm-1": 352, "symmetry": "B3g", "relative_intensity": null, "raman_active": true, "kinetic_energy": "O 88%", "motion": "bends SiO₄ groups"}, {"frequency_cm-1": 354, "symmetry": "Ag", "relative_intensity": null, "raman_active": true, "kinetic_energy": "O 92%", "motion": "bends SiO₄ groups"}, {"frequency_cm-1": 354, "symmetry": "B1u (∥ c)", "relative_intensity": 1, "raman_active": false, "kinetic_energy": "O 96%", "motion": "turns SiO₄ groups"}, {"frequency_cm-1": 365, "symmetry": "B2u (∥ b)", "relative_intensity": 0, "raman_active": false, "kinetic_energy": "O 94%", "motion": "turns SiO₄ groups"}, {"frequency_cm-1": 385, "symmetry": "Au", "relative_intensity": null, "raman_active": false, "kinetic_energy": "O 100%", "motion": "bends SiO₄ groups"}, {"frequency_cm-1": 409, "symmetry": "B3u (∥ a)", "relative_intensity": 0, "raman_active": false, "kinetic_energy": "O 90%", "motion": "bends SiO₄ groups"}, {"frequency_cm-1": 431, "symmetry": "B1u (∥ c)", "relative_intensity": 9, "raman_active": false, "kinetic_energy": "O 73%, Si 23%", "motion": "bends SiO₄ groups"}, {"frequency_cm-1": 442, "symmetry": "B3g", "relative_intensity": null, "raman_active": true, "kinetic_energy": "O 94%", "motion": "bends SiO₄ groups"}, {"frequency_cm-1": 446, "symmetry": "B2u (∥ b)", "relative_intensity": 19, "raman_active": false, "kinetic_energy": "O 75%, Si 23%", "motion": "bends SiO₄ groups"}, {"frequency_cm-1": 455, "symmetry": "Ag", "relative_intensity": null, "raman_active": true, "kinetic_energy": "O 100%", "motion": "bends SiO₄ groups"}, {"frequency_cm-1": 464, "symmetry": "B2g", "relative_intensity": null, "raman_active": true, "kinetic_energy": "O 79%, Si 20%", "motion": "bends SiO₄ groups"}, {"frequency_cm-1": 479, "symmetry": "B1g", "relative_intensity": null, "raman_active": true, "kinetic_energy": "O 75%, Si 18%", "motion": "bends SiO₄ groups"}, {"frequency_cm-1": 495, "symmetry": "Au", "relative_intensity": null, "raman_active": false, "kinetic_energy": "O 98%", "motion": "bends SiO₄ groups"}, {"frequency_cm-1": 522, "symmetry": "B3u (∥ a)", "relative_intensity": 0, "raman_active": false, "kinetic_energy": "O 98%", "motion": "bends SiO₄ groups"}, {"frequency_cm-1": 528, "symmetry": "Au", "relative_intensity": null, "raman_active": false, "kinetic_energy": "O 67%, Si 29%", "motion": "bends SiO₄ groups"}, {"frequency_cm-1": 529, "symmetry": "B1u (∥ c)", "relative_intensity": 18, "raman_active": false, "kinetic_energy": "O 69%, Si 28%", "motion": "bends SiO₄ groups"}, {"frequency_cm-1": 541, "symmetry": "B3u (∥ a)", "relative_intensity": 26, "raman_active": false, "kinetic_energy": "O 66%, Si 31%", "motion": "bends SiO₄ groups"}, {"frequency_cm-1": 552, "symmetry": "B2u (∥ b)", "relative_intensity": 6, "raman_active": false, "kinetic_energy": "O 81%, Si 17%", "motion": "bends SiO₄ groups"}, {"frequency_cm-1": 562, "symmetry": "B3g", "relative_intensity": null, "raman_active": true, "kinetic_energy": "O 75%, Si 23%", "motion": "bends SiO₄ groups"}, {"frequency_cm-1": 567, "symmetry": "Ag", "relative_intensity": null, "raman_active": true, "kinetic_energy": "O 75%, Si 24%", "motion": "bends SiO₄ groups"}, {"frequency_cm-1": 571, "symmetry": "B2g", "relative_intensity": null, "raman_active": true, "kinetic_energy": "O 78%, Si 19%", "motion": "bends SiO₄ groups"}, {"frequency_cm-1": 591, "symmetry": "B1g", "relative_intensity": null, "raman_active": true, "kinetic_energy": "O 81%, Si 16%", "motion": "bends SiO₄ groups"}, {"frequency_cm-1": 854, "symmetry": "Au", "relative_intensity": null, "raman_active": false, "kinetic_energy": "O 98%", "motion": "stretches Si–O symmetrically"}, {"frequency_cm-1": 859, "symmetry": "B1u (∥ c)", "relative_intensity": 27, "raman_active": false, "kinetic_energy": "O 61%, Si 38%", "motion": "stretches Si–O antisymmetrically"}, {"frequency_cm-1": 863, "symmetry": "B3g", "relative_intensity": null, "raman_active": true, "kinetic_energy": "O 97%", "motion": "stretches Si–O symmetrically"}, {"frequency_cm-1": 867, "symmetry": "B3u (∥ a)", "relative_intensity": 2, "raman_active": false, "kinetic_energy": "O 99%", "motion": "stretches Si–O symmetrically"}, {"frequency_cm-1": 869, "symmetry": "Ag", "relative_intensity": null, "raman_active": true, "kinetic_energy": "O 99%", "motion": "stretches Si–O symmetrically"}, {"frequency_cm-1": 877, "symmetry": "B2u (∥ b)", "relative_intensity": 89, "raman_active": false, "kinetic_energy": "O 63%, Si 37%", "motion": "stretches Si–O antisymmetrically"}, {"frequency_cm-1": 878, "symmetry": "B2g", "relative_intensity": null, "raman_active": true, "kinetic_energy": "O 61%, Si 39%", "motion": "stretches Si–O antisymmetrically"}, {"frequency_cm-1": 903, "symmetry": "B1g", "relative_intensity": null, "raman_active": true, "kinetic_energy": "O 62%, Si 37%", "motion": "stretches Si–O antisymmetrically"}, {"frequency_cm-1": 934, "symmetry": "B1u (∥ c)", "relative_intensity": 63, "raman_active": false, "kinetic_energy": "O 55%, Si 45%", "motion": "stretches Si–O antisymmetrically"}, {"frequency_cm-1": 941, "symmetry": "B3g", "relative_intensity": null, "raman_active": true, "kinetic_energy": "O 59%, Si 40%", "motion": "stretches Si–O antisymmetrically"}, {"frequency_cm-1": 942, "symmetry": "B2g", "relative_intensity": null, "raman_active": true, "kinetic_energy": "O 55%, Si 45%", "motion": "stretches Si–O antisymmetrically"}, {"frequency_cm-1": 943, "symmetry": "Au", "relative_intensity": null, "raman_active": false, "kinetic_energy": "O 56%, Si 44%", "motion": "stretches Si–O antisymmetrically"}, {"frequency_cm-1": 949, "symmetry": "B1g", "relative_intensity": null, "raman_active": true, "kinetic_energy": "O 56%, Si 44%", "motion": "stretches Si–O antisymmetrically"}, {"frequency_cm-1": 957, "symmetry": "Ag", "relative_intensity": null, "raman_active": true, "kinetic_energy": "O 58%, Si 41%", "motion": "stretches Si–O antisymmetrically"}, {"frequency_cm-1": 957, "symmetry": "B3u (∥ a)", "relative_intensity": 100, "raman_active": false, "kinetic_energy": "O 57%, Si 43%", "motion": "stretches Si–O antisymmetrically"}, {"frequency_cm-1": 994, "symmetry": "B2u (∥ b)", "relative_intensity": 9, "raman_active": false, "kinetic_energy": "O 55%, Si 44%", "motion": "stretches Si–O antisymmetrically"}]}, "structure": {"cell": {"a": 6.061, "b": 6.916, "c": 10.669}, "sites": [["Y", "4c", 0.1141, 0.25, 0], ["Y", "4d", 0.348, 0.529, 0.25], ["Si", "4c", 0.6192, 0.25, 0], ["O", "8e", 0.2184, 0.5679, 0.0289], ["O", "8e", 0.4575, 0.2383, 0.6218], ["S", "4d", 0.0353, 0.8278, 0.25]], "relaxed_in": "r²SCAN", "starting_structure": "a guess, made by putting other elements into another crystal's structure, and relaxing or resizing it with learned potentials"}, "ground_state": {"method": "r²SCAN", "program": "dft", "energy_above_hull_meV_per_atom": 0, "magnetic_order": "none"}, "notes_on_the_results": {"notes": ["The second strongest line, at 282 cm⁻¹, is 94% as strong as the strongest, so a small error could make them change places.", "The Born charges, as means over directions and each element's atoms, are 3.89 for Y, 3.28 for Si, −2.21 for O and −2.23 for S. A line's dipole needn't follow from the mean Born charges, since their principal values run from −2.73 to −1.60 for O and from −2.83 to −1.46 for S."]}, "run_times": {"this_property": ["r²SCAN DFPT Γ-point phonons, permittivity and Born charges with their ground state (32 atoms, 24 k-points, further k-points of its own for the field's response): 2.1 min on 16 vCPUs (AMD EPYC)."]}}